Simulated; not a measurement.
{"material": "amorphous Si₆₅La₂₆Ta₉ oxide", "family": "silicate, aluminate and oxynitride glasses", "design": {"Al": 0, "Mg": 0, "Sr": 0, "La": 26, "Y": 0, "Sc": 0, "Ta": 9, "Ti": 0, "nitrogen": 0}, "nominal_atomic_percent": {"Si": 22.3, "La": 8.92, "Ta": 3.09, "O": 65.69}, "method": "One small cell of this glass, which a learned potential quenched from the melt. r²SCAN in the DFT code relaxed the atoms without spin, in a cell whose volume the potential had set, and HSE06 was run on the result. A gap lies between a cell's highest filled and lowest empty levels at Γ, so tail and defect states count. The formation energy is from the elements' crystals and O₂ and N₂ molecules, with no correction. The quench is many orders of magnitude faster than any real melt's, and the glass has no hydrogen or pores, so a deposited film may be denser or lighter. This composition may crystallise or unmix when it is really melted.", "check_against_measurements": "None of these values has been checked against measurements.", "atoms_in_the_cell": {"La": 7, "O": 54, "Si": 18, "Ta": 3}, "shows_crystalline_order": false, "formation_energy_ev_per_atom": -3.106, "r2scan_gap_ev": 3.908, "hse06_gap_ev": 5.068, "relaxation": {"converged": true, "steps": 13, "energy_change_ev": -0.184, "largest_force_left_ev_per_angstrom": 0.027}, "structure_from_the_learned_potential": {"cubic_cell_side_angstrom": 10.714, "positions_angstrom": {"La": [[5.648, 6.975, 2.665], [9.288, 1.703, 3.943], [7.557, 4.051, 8.724], [2.244, 7.883, 7.758], [8.055, 7.937, 9.771], [1.961, 2.704, 4.059], [1.378, 9.219, 0.899]], "O": [[1.6, 0.856, 0.451], [4.521, 7.052, 8.672], [1.441, 9.072, 3.138], [8.233, 6.947, 3.203], [4.899, 10.608, 4.472], [6.089, 9.267, 2.469], [0.658, 4.711, 0.05], [1.533, 5.006, 4.287], [3.549, 3.17, 0.609], [5.513, 4.189, 2.124], [5.226, 8.42, 6.036], [9.735, 2.8, 0.232], [8.728, 2.758, 7.313], [9.645, 5.907, 5.156], [4.387, 10.535, 7.154], [6.88, 9.846, 9.691], [6.798, 6.38, 5.231], [5.929, 3.386, 4.695], [9.297, 0.738, 1.879], [9.863, 0.113, 10.094], [0.165, 1.228, 7.849], [0.085, 2.794, 5.672], [5.971, 7.402, 0.245], [5.663, 4.649, 6.985], [8.813, 0.076, 5.311], [6.596, 1.67, 2.834], [9.313, 5.087, 1.667], [5.993, 1.424, 8.59], [5.834, 4.0, 10.173], [2.764, 9.476, 5.482], [3.553, 4.251, 5.242], [7.746, 1.557, 10.428], [8.568, 8.216, 5.668], [3.556, 10.595, 1.732], [9.558, 7.73, 0.943], [0.115, 6.777, 3.036], [1.067, 9.585, 8.933], [1.524, 6.942, 5.459], [4.369, 2.363, 6.735], [5.37, 0.849, 0.436], [3.673, 6.354, 6.422], [1.042, 6.331, 8.704], [3.25, 8.162, 10.614], [1.032, 0.629, 4.311], [4.164, 2.119, 3.062], [3.796, 6.48, 3.784], [4.121, 5.755, 0.479], [0.27, 3.833, 8.216], [9.438, 9.679, 7.726], [3.483, 1.281, 9.111], [7.068, 6.697, 8.041], [9.267, 5.552, 9.332], [0.301, 3.243, 2.48], [0.269, 9.24, 5.664]], "Si": [[5.575, 2.91, 3.177], [0.421, 6.184, 4.511], [10.544, 10.564, 8.619], [4.905, 3.676, 5.947], [4.485, 7.152, 10.32], [4.54, 1.237, 7.881], [10.429, 3.959, 1.153], [1.388, 9.781, 4.56], [2.923, 5.869, 5.004], [9.217, 1.258, 0.376], [10.341, 2.68, 7.231], [4.769, 4.266, 0.595], [6.504, 0.642, 9.959], [8.305, 6.849, 4.88], [4.364, 9.76, 5.725], [9.495, 6.652, 2.122], [0.13, 5.127, 9.235], [9.426, 9.534, 6.068]], "Ta": [[3.338, 1.319, 0.296], [5.595, 6.697, 6.914], [5.252, 0.156, 2.584]]}}, "structure_relaxed_by_dft": {"cubic_cell_side_angstrom": 10.714, "positions_angstrom": {"La": [[5.628, 6.927, 2.684], [9.307, 1.687, 3.951], [7.539, 4.013, 8.757], [2.229, 7.882, 7.8], [8.113, 7.936, 9.747], [1.961, 2.689, 4.04], [1.402, 9.208, 0.93]], "O": [[1.609, 0.858, 0.34], [4.528, 7.005, 8.676], [1.499, 9.04, 3.149], [8.248, 6.952, 3.208], [4.886, 10.558, 4.457], [5.955, 9.248, 2.386], [0.653, 4.722, 0.041], [1.535, 4.993, 4.365], [3.457, 3.192, 0.7], [5.491, 4.184, 2.122], [5.16, 8.41, 6.094], [9.713, 2.817, 0.206], [8.768, 2.787, 7.359], [9.652, 5.962, 5.198], [4.39, 10.552, 7.145], [6.92, 9.828, 9.709], [6.787, 6.415, 5.218], [6.017, 3.403, 4.649], [9.33, 0.741, 1.867], [9.819, 0.147, 10.066], [0.182, 1.226, 7.835], [0.106, 2.794, 5.676], [6.021, 7.342, 0.218], [5.707, 4.67, 6.938], [8.799, 0.114, 5.368], [6.572, 1.653, 2.776], [9.314, 5.077, 1.667], [6.047, 1.374, 8.584], [5.729, 3.928, 10.172], [2.733, 9.526, 5.502], [3.629, 4.238, 5.178], [7.698, 1.56, 10.508], [8.523, 8.254, 5.678], [3.495, 10.7, 1.744], [9.585, 7.704, 0.948], [0.128, 6.737, 3.057], [1.068, 9.595, 8.973], [1.549, 6.972, 5.464], [4.513, 2.357, 6.681], [5.311, 0.771, 0.389], [3.643, 6.288, 6.475], [0.965, 6.39, 8.73], [3.306, 8.177, 10.617], [1.006, 0.619, 4.261], [4.162, 2.121, 3.15], [3.791, 6.512, 3.827], [4.112, 5.769, 0.515], [0.331, 3.854, 8.195], [9.471, 9.659, 7.733], [3.505, 1.383, 9.042], [7.042, 6.691, 8.039], [9.243, 5.501, 9.335], [0.315, 3.244, 2.448], [0.227, 9.234, 5.607]], "Si": [[5.569, 2.897, 3.162], [0.436, 6.196, 4.551], [10.559, 10.582, 8.629], [4.976, 3.687, 5.888], [4.517, 7.142, 10.323], [4.606, 1.258, 7.859], [10.435, 3.956, 1.132], [1.372, 9.785, 4.549], [2.927, 5.859, 5.036], [9.201, 1.275, 0.379], [10.373, 2.691, 7.234], [4.713, 4.257, 0.606], [6.512, 0.61, 9.974], [8.305, 6.876, 4.885], [4.332, 9.757, 5.732], [9.512, 6.635, 2.131], [0.114, 5.119, 9.226], [9.416, 9.555, 6.08]], "Ta": [[3.322, 1.367, 0.228], [5.573, 6.682, 6.928], [5.199, 0.157, 2.575]]}}, "run_times": ["a learned potential's quench at 7 K/ps in LAMMPS, 4 melts to a run, 4 runs (399 to 400 atoms): 3,709 to 4,200 s each on 4 vCPUs (AMD EPYC).", "a learned potential's quench of 6 small cells in LAMMPS (82 atoms): 205 s on 4 vCPUs (AMD EPYC).", "r²SCAN relaxation, 6 runs (81 to 82 atoms): 50 to 122 s each on 16 vCPUs (AMD EPYC, Intel Xeon).", "r²SCAN single point, 6 runs (81 to 82 atoms): 7 to 18 s each on 16 vCPUs (AMD EPYC, Intel Xeon).", "HSE06 single point, 6 runs (81 to 82 atoms): 15 to 77 s each on 16 vCPUs (AMD EPYC, Intel Xeon)."]}